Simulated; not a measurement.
{"formula": "FrAgGeF6", "space_group": "P312", "property": "orbital make-up of the electronic states", "method": {"name": "r²SCAN, with Löwdin's projections of the states", "program": "our DFT code", "known_error": "In our tests on 61 crystals, our DFT code and VASP agreed within 0.05 eV on a centre and 1 point on a share nine times in ten, but another choice of orbitals often changes a share by 10 to 60% of itself, and typically moves a centre by 0.1 eV, or by 0.3 for an early metal's d and 0.7 for a metal's p."}, "notes": ["Our DFT code projects the states on free atoms' orbitals, made orthogonal by Löwdin's method, and our own script averages over energy, so counts and shares are approximate.", "A shell's centre is the mean energy of the middle 80% of its filled states, over all its element's atoms, and its marks are the means around their 10% and 90% points. Its count includes its share of the bonds, so a formally empty shell has one too.", "What a shell has below the lowest energy that is counted, as in the 2s bands of N, O and F, is left out, so its count can be short.", "Energies are from the valence-band top, and states are counted down to −12 eV, or −17 for Ge 4s. A shell may have gaps between its marks, so its centre is a mean and needn't be a level. Weight in a distant band can pull a mark far out, and the centre too.", "The shares of the highest filled and the lowest empty state are means over any states that are degenerate with them. Those within 0.3 eV can differ, since a flatter band nearby can outweigh that state.", "The values leave out spin–orbit coupling.", "The remaining notes are on the crystal's structure and ground state.", "Nearly all the compounds of Fr from which the hull is built are copies of like elements' compounds, so a missing competing phase is likelier than usual.", "r²SCAN puts Cu's and Ag's filled d levels too high, so such a compound's gap is typically 1 to 2 eV too narrow, and can close.", "With spin–orbit coupling a gap in r²SCAN is usually too narrow, so it needn't be nearer the real one than the gap without."], "caution": "Some of these results are doubtful; see the notes after them.", "values": {"filled_shells": {"Ag 4d": {"electrons_per_atom": 10.0, "centre_eV": -0.5, "lower_mark_eV": -2.0, "upper_mark_eV": 0.0}, "Ge 4s": {"electrons_per_atom": 0.5, "centre_eV": -8.51, "lower_mark_eV": -8.5, "upper_mark_eV": -8.4}, "Ge 4p": {"electrons_per_atom": 0.7, "centre_eV": -5.71, "lower_mark_eV": -6.1, "upper_mark_eV": -4.5}, "F 2p": {"electrons_per_atom": 5.6, "centre_eV": -3.77, "lower_mark_eV": -6.1, "upper_mark_eV": -2.6}}, "shares_within_0.3_eV_of_the_valence_band_top_percent": {"Ag 4d": 83, "F 2p": 15, "the rest": 1}, "shares_within_0.3_eV_of_the_conduction_band_bottom_percent": {"Ge 4s": 7, "F 2p": 6, "Ag 4d": 1, "the rest": 86}, "shares_of_the_highest_filled_state_percent": {"Ag 4d": 82, "F 2p": 18, "the rest": 1}, "shares_of_the_lowest_empty_state_percent": {"Ge 4s": 6, "F 2p": 5, "Ag 4d": 1, "the rest": 88}}, "structure": {"cell": {"a": 5.91, "c": 6.176}, "sites": [["Fr", "1a", 0, 0, 0], ["Ag", "1d", "1/3", "2/3", 0.5], ["Ge", "1f", "2/3", "1/3", 0.5], ["F", "6l", 0.4207, 0.0795, 0.6687]], "relaxed_in": "r²SCAN", "starting_structure": "a guess, made by putting other elements into another crystal's structure, with its cell estimated from like compounds, by learned potentials and a fit to DFT's volumes"}, "ground_state": {"method": "r²SCAN", "program": "our DFT code", "energy_above_hull_meV_per_atom": 23, "magnetic_order": "none"}, "notes_on_the_results": {"notes": ["The rest of the states lies in shells that aren't named, such as most elements' outer s, or in no orbital, as between the atoms. At the conduction-band bottom it is so large that the named shells are a poor description. Most metals' empty p shells aren't projected on, so their neighbours' counts and shares take in part of that weight."]}, "run_times": {"this_property": ["Our DFT code, r²SCAN single point with density of states (9 atoms, 100 k-points, 1,089-point k-mesh for the density of states): 25 s on 16 vCPUs (Intel Xeon)."]}}